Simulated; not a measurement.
{"formula": "Ba2SbAt", "space_group": "R-3m", "property": "band gap", "method": {"name": "HSE06, without phonons or spin–orbit coupling, but for the values that name the coupling", "program": "dft", "known_error": "We have no test against measurement on compounds of Po or At, and in our tests on 56 of Tl, Pb or Bi, HSE06 without spin–orbit coupling missed the measured gap by 0.5 eV on average, and was usually too wide."}, "notes": ["The change that spin–orbit coupling makes to the gap is from HSE06 made self-consistent with it.", "In our tests on 16 gaps under 4 eV, HSE06 with the coupling was 0.2 eV narrower than measured on average, and it can be 1 eV narrower in an ionic crystal.", "Coordinates of k are in the reciprocal axes of the conventional cell.", "The remaining notes are on the crystal's structure and ground state.", "Nearly all the compounds of At from which the hull is built are copies of like elements' compounds, so a missing competing phase is likelier than usual.", "Spin–orbit coupling, left out unless a result names it, is strong in At. In our r²SCAN tests it raised four astatides' formation energies by 0.2 eV per At atom, lowered KAtF₄'s by as much, and narrowed the astatides' gaps by up to 0.9 eV."], "structure": {"cell": {"a": 5.073, "c": 25.072}, "sites": [["Ba", "6c", 0, 0, 0.2623], ["Sb", "3a", 0, 0, 0], ["At", "3b", 0, 0, 0.5]], "relaxed_in": "r²SCAN+rVV10", "starting_structure": "a guess, made by putting other elements into another crystal's structure, with its cell estimated from like compounds, by learned potentials and a fit to DFT's volumes"}, "values": {"band_gap_eV": 1.6, "gap_type": "indirect", "valence_top_at": "Γ", "conduction_bottom_at": "zone-boundary point k = (0, 0.5, 1)", "least_direct_gap_eV": 1.66, "least_direct_gap_at": "zone-boundary point k = (0, 0.5, 1)", "band_gap_with_spin_orbit_eV": 1.36, "least_direct_gap_with_spin_orbit_eV": 1.53}, "ground_state": {"method": "r²SCAN+rVV10", "program": "dft", "energy_above_hull_meV_per_atom": 0, "band_gap_eV": 1.28, "band_gap_with_spin_orbit_eV": 1.07, "magnetic_order": "none"}, "run_times": {"this_property": ["HSE06 single point with band energies, 2 runs (4 atoms): 9 s (25 k-points, bands at 1 k-point) and 23 s (108 k-points, bands at 2 k-points) on 16 vCPUs (Intel Xeon).", "HSE06+SOC single point with band energies (4 atoms, 25 k-points, bands at 1 k-point): 65 s on 16 vCPUs (Intel Xeon).", "Together these used 26 vCPU-minutes."]}}